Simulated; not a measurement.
{"formula": "V3Ru4Cu", "space_group": "R-3m", "property": "orbital make-up of the electronic states", "method": {"name": "r²SCAN, with Löwdin's projections of the states", "program": "our DFT code", "known_error": "In our tests on 61 crystals, our DFT code and VASP agreed within 0.05 eV on a centre and 1 point on a share nine times in ten, but another choice of orbitals often changes a share by 10 to 60% of itself, and typically moves a centre by 0.1 eV, or by 0.3 for an early metal's d and 0.7 for a metal's p."}, "notes": ["Our DFT code projects the states on free atoms' orbitals, made orthogonal by Löwdin's method, and our own script averages over energy, so counts and shares are approximate.", "A shell's centre is the mean energy of the middle 80% of its filled states, over all its element's atoms, and its marks are the means around their 10% and 90% points. Its count includes its share of the bonds, so a formally empty shell has one too.", "Energies are from the Fermi level, and states are counted down to −12 eV, or −17 for V 3d. A shell may have gaps between its marks, so its centre is a mean and needn't be a level. Weight in a distant band can pull a mark far out, and the centre too.", "Densities of states are of both spins, and are converged to about 5%, except beside narrow peaks and in dips. Those at the Fermi level are averaged over about 0.1 eV, so beside a steep edge they take in its tail.", "The rest of the states lies in shells that aren't named, such as most elements' outer s, or in no orbital, as between the atoms. Most metals' empty p shells aren't projected on, so their neighbours' counts and shares take in part of that weight."], "values": {"filled_shells": {"V 3d": {"electrons_per_atom": 3.8, "centre_eV": -2.9, "lower_mark_eV": -5.0, "upper_mark_eV": -0.9}, "Ru 4d": {"electrons_per_atom": 7.3, "centre_eV": -3.28, "lower_mark_eV": -5.2, "upper_mark_eV": -1.2}, "Cu 3d": {"electrons_per_atom": 9.7, "centre_eV": -2.93, "lower_mark_eV": -4.5, "upper_mark_eV": -1.4}}, "states_at_the_fermi_level_per_eV_per_atom": 0.29, "mean_states_per_eV_per_atom_in_ranges_from_the_fermi_level": {"−1.5 to 0 eV": 0.72, "−0.3 to 0 eV": 0.28, "0 to 0.3 eV": 0.53, "0 to 1.5 eV": 1.54}, "shares_at_the_fermi_level_percent": {"V 3d": 56, "Ru 4d": 28, "Cu 3d": 4, "the rest": 12}, "states_at_the_fermi_level_per_eV_per_atom_of_its_element": {"V 3d": 0.43, "Ru 4d": 0.16, "Cu 3d": 0.088}}, "structure": {"cell": {"a": 4.204, "c": 20.59}, "sites": [["V", "3a", 0, 0, 0], ["V", "6c", 0, 0, 0.2436], ["Ru", "6c", 0, 0, 0.1197], ["Ru", "6c", 0, 0, 0.371], ["Cu", "3b", 0, 0, 0.5]], "relaxed_in": "r²SCAN", "starting_structure": "a guess, made by putting other elements into another crystal's structure, and relaxing or resizing it with learned potentials"}, "ground_state": {"method": "r²SCAN", "program": "our DFT code", "energy_above_hull_meV_per_atom": 0, "magnetic_order": "none"}, "notes_on_the_results": {"notes": ["Within 1.5 eV of the Fermi level the density of states, per eV and atom and averaged over about 0.1 eV, is highest (2.24) at +1.20 eV. Within 1.5 eV of the Fermi level it is lowest (0.24) at −0.10 eV."]}, "run_times": {"this_property": ["Our DFT code, r²SCAN single point with density of states (8 atoms, 10×10×10 k-mesh, 18×18×18 k-mesh for the density of states): 30 s on 16 vCPUs (AMD EPYC)."]}}